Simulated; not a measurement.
{"title": "Ordered monolayers of R–COOH (R = 1H,1H,2H,2H-perfluorohexyl) on bare Ru(0001)", "method": "Plane-wave PAW DFT in VASP 6.6.1, at 0 K with no vibrations. rev-vdW-DF2 relaxed the structures, and r²SCAN+rVV10, optB88-vdW and BEEF-vdW are single points on those. The three vdW-DFs use VASP's recommended PAW datasets at 500 eV, and r²SCAN+rVV10 harder ones at 600 eV. The single points have real-space projectors, a dipole correction and on a metal a finer mesh of k-points than the relaxations. Smearing is Gaussian, of 0.15 eV on a metal and otherwise 0.03, and energies are extrapolated to none. At each density, rigid molecules with extended chains were packed from random starts, the learned potential PET-MAD-S with D3 relaxed and varied the best of those, and DFT relaxed the lowest few. The free molecule is the lowest of up to four conformers, with its chain extended.", "known_errors": "This kind of calculation missed our marks against measured monolayers, each of which was compared at its measured density, or else at the one with the lowest energy per molecule. For 33 layers the change of work function was off by 0.5 to 0.6 eV (69 to 87%, by the functional), mostly too negative, which is about as poor as guessing one value. Only 8 of those were measured from a clean face, and there rev-vdW-DF2 was off by 0.4 eV (56%). The tilts of 22 were off by 23° (109%), mostly too large. The thicknesses of 13 were off by 18%, and the densities of 18 by 19%, both mostly too small. The energies are unchecked. A second, harder search of 55 random layers found a packing over 0.1 eV lower for 3 of them, by up to 0.3 eV (16%). It moved their changes of work function, which depend strongly on the packing, by about 0.14 eV (12%) on average, and by up to 1.6 eV. Finer k-points moved 16 layers' energies by at most 0.02 eV (0.3% on average). The layer is a perfect crystal with at most three molecules in its cell, on a flat face. So small a cell can space the heads unevenly, which overstates a layer's crowding. A real layer has disordered chains, domains and pinholes, and may rebuild the face, as thiolates do on Cu, Ag and Au by binding adatoms. The search started from the stated form of the head, with acidic protons free to move, so another form may be lower. No barrier to forming the layer, or to its falling apart, was calculated. The energies leave out the entropy that a gas loses on binding, and any solvent, so they don't by themselves say which density forms. ", "face": {"name": "bare Ru(0001)", "made": "The slab was cut from the bulk crystal, with 4 atomic layers. The lowest 2 are held at the bulk's places. It keeps the lattice constants of r²SCAN+rVV10, and was relaxed again in each layer's own cell."}, "molecule": {"formula": "C₇H₅F₉O₂", "smiles": "OC(=O)CCC(F)(F)C(F)(F)C(F)(F)C(F)(F)F", "R": "1H,1H,2H,2H-perfluorohexyl"}, "equation": "R–COOH → RCOO* + ½ H₂", "notation": "* marks what is on the face, and a negative energy is downhill from the clean face and the gas. A tilt is from the face's normal, and the thickness runs from the clean face's highest atom to each molecule's highest, both other than H, and is averaged over the cell's molecules. The change of work function is that of the vacuum level over the face, against that under the slab.", "layers": [{"molecules_per_nm²": 3.17, "area_per_molecule_Å²": 31.5, "molecules_in_the_cell": 2, "k_points": "5×6", "energy_of_the_equation_per_molecule_eV": {"rev-vdW-DF2": -1.7, "r²SCAN+rVV10": -1.96, "optB88-vdW": -1.99, "BEEF-vdW": -1.46}, "energy_per_area_in_rev-vdW-DF2_eV_per_nm²": -5.4, "change_of_work_function_eV": {"rev-vdW-DF2": 0.53, "r²SCAN+rVV10": 0.54, "optB88-vdW": 0.59, "BEEF-vdW": 0.72}, "work_function_of_the_clean_slab_eV": {"rev-vdW-DF2": 5.33, "r²SCAN+rVV10": 5.17, "optB88-vdW": 5.32, "BEEF-vdW": 5.23}, "tilt_of_each_tail_degrees": [34, 39], "thickness_Å": 10.4, "gauche_bonds_within_the_cell's_tails": 0, "each_molecule's_bonds_to_the_face_Å": ["O–Ru 2.08, O–Ru 2.12", "O–Ru 2.08, O–Ru 2.11"], "packings_relaxed_with_the_potential": 80, "DFT's_other_packings_above_it_eV_per_molecule": [0.04, 0.13]}, {"molecules_per_nm²": 2.65, "area_per_molecule_Å²": 37.8, "molecules_in_the_cell": 1, "k_points": "6×8", "energy_of_the_equation_per_molecule_eV": {"rev-vdW-DF2": -1.7, "r²SCAN+rVV10": -1.95, "optB88-vdW": -1.99, "BEEF-vdW": -1.44}, "energy_per_area_in_rev-vdW-DF2_eV_per_nm²": -4.5, "change_of_work_function_eV": {"rev-vdW-DF2": -0.8, "r²SCAN+rVV10": -0.8, "optB88-vdW": -0.76, "BEEF-vdW": -0.65}, "work_function_of_the_clean_slab_eV": {"rev-vdW-DF2": 5.35, "r²SCAN+rVV10": 5.18, "optB88-vdW": 5.33, "BEEF-vdW": 5.24}, "tilt_of_each_tail_degrees": [57], "thickness_Å": 8.9, "gauche_bonds_within_the_cell's_tails": 0, "each_molecule's_bonds_to_the_face_Å": ["O–Ru 2.09, O–Ru 2.09"], "packings_relaxed_with_the_potential": 63, "DFT's_other_packings_above_it_eV_per_molecule": [0.0, 0.02]}, {"molecules_per_nm²": 2.27, "area_per_molecule_Å²": 44.1, "molecules_in_the_cell": 1, "k_points": "7×7", "energy_of_the_equation_per_molecule_eV": {"rev-vdW-DF2": -1.68, "r²SCAN+rVV10": -1.91, "optB88-vdW": -1.95, "BEEF-vdW": -1.43}, "energy_per_area_in_rev-vdW-DF2_eV_per_nm²": -3.8, "change_of_work_function_eV": {"rev-vdW-DF2": -0.74, "r²SCAN+rVV10": -0.75, "optB88-vdW": -0.72, "BEEF-vdW": -0.6}, "work_function_of_the_clean_slab_eV": {"rev-vdW-DF2": 5.38, "r²SCAN+rVV10": 5.16, "optB88-vdW": 5.32, "BEEF-vdW": 5.23}, "tilt_of_each_tail_degrees": [63], "thickness_Å": 8.5, "gauche_bonds_within_the_cell's_tails": 0, "each_molecule's_bonds_to_the_face_Å": ["O–Ru 2.09, O–Ru 2.10"], "packings_relaxed_with_the_potential": 61, "DFT's_other_packings_above_it_eV_per_molecule": [0.04, 0.09]}], "between_the_densities": {"molecules_per_nm²_with_the_lowest_energy_per_molecule": {"rev-vdW-DF2": 3.17, "r²SCAN+rVV10": 3.17, "optB88-vdW": 3.17, "BEEF-vdW": 3.17}, "one_density_is_within_0.05_eV_of_the_lowest_in_every_method": true, "energy_of_each_added_molecule_eV": {"from 2.27 to 2.65 per nm²": {"rev-vdW-DF2": -1.8, "r²SCAN+rVV10": -2.2, "optB88-vdW": -2.2, "BEEF-vdW": -1.5}, "from 2.65 to 3.17 per nm²": {"rev-vdW-DF2": -1.7, "r²SCAN+rVV10": -2.0, "optB88-vdW": -2.0, "BEEF-vdW": -1.5}}, "note": "An added molecule's energy is a small difference between two layers, which magnifies their errors several times."}, "structure_of_one_layer": {"molecules_per_nm²": 3.17, "cell_Å": [[-8.091, -4.671, 0.0], [1.348, -7.007, 0.0], [0.0, 0.0, 36.0]], "atoms_Å": ["Ru -5.39 -7.79 1.00 held", "Ru -4.05 -8.56 3.13 held", "Ru -5.40 -7.79 5.28", "Ru -4.01 -8.60 7.32", "Ru -6.74 -5.45 1.00 held", "Ru -5.39 -6.23 3.13 held", "Ru -6.74 -5.45 5.28", "Ru -5.38 -6.24 7.36", "Ru -4.05 -5.45 1.00 held", "Ru -2.70 -6.23 3.13 held", "Ru -4.04 -5.46 5.27", "Ru -2.70 -6.22 7.32", "Ru -5.39 -3.11 1.00 held", "Ru -4.05 -3.89 3.13 held", "Ru -4.05 -10.13 5.26", "Ru -4.03 -3.88 7.33", "Ru -1.35 -5.45 1.00 held", "Ru 0.00 -6.23 3.13 held", "Ru -1.35 -5.45 5.27", "Ru -0.02 -6.24 7.36", "Ru -2.70 -3.11 1.00 held", "Ru -1.35 -3.89 3.13 held", "Ru -2.69 -3.12 5.27", "Ru -1.38 -3.90 7.32", "Ru -2.70 -7.79 1.00 held", "Ru -2.70 -1.56 3.13 held", "Ru -2.70 -7.79 5.26", "Ru -1.39 -8.59 7.31", "Ru 0.00 -3.11 1.00 held", "Ru -6.74 -8.56 3.13 held", "Ru 0.01 -3.12 5.28", "Ru -6.72 -8.57 7.37", "Ru -1.35 -0.78 1.00 held", "Ru 0.00 -1.56 3.13 held", "Ru -0.00 -7.79 5.28", "Ru -0.04 -1.54 7.37", "Ru -6.74 -10.12 1.00 held", "Ru -6.74 -3.89 3.13 held", "Ru -6.75 -10.13 5.28", "Ru -5.35 -10.88 7.32", "O -0.02 -6.43 9.43", "C 0.44 -7.45 10.04", "O 1.08 -8.41 9.48", "C 0.14 -7.56 11.51", "C 0.17 -6.19 12.20", "C -0.43 -6.25 13.60", "F 0.12 -7.29 14.32", "F -1.79 -6.49 13.52", "C -0.21 -4.93 14.39", "F -0.91 -3.94 13.74", "F 1.12 -4.62 14.34", "C -0.63 -4.93 15.90", "F 0.07 -5.89 16.56", "F -1.96 -5.21 15.98", "C -0.36 -3.58 16.66", "F -0.88 -3.69 17.90", "F -0.93 -2.53 16.04", "F 0.97 -3.36 16.77", "H -0.88 -8.00 11.59", "H 0.83 -8.27 11.99", "H -0.40 -5.45 11.62", "H 1.21 -5.83 12.28", "O -5.40 -6.46 9.43", "C -5.96 -7.43 10.04", "O -6.53 -8.43 9.47", "C -5.92 -7.41 11.54", "C -5.47 -6.06 12.09", "C -5.58 -6.01 13.59", "F -4.74 -6.94 14.16", "F -6.87 -6.32 13.99", "C -5.23 -4.61 14.20", "F -6.03 -3.68 13.56", "F -3.93 -4.32 13.88", "C -5.44 -4.45 15.74", "F -4.71 -5.41 16.38", "F -6.76 -4.63 16.02", "C -5.04 -3.06 16.34", "F -5.26 -3.10 17.67", "F -5.79 -2.08 15.81", "F -3.74 -2.78 16.12", "H -6.92 -7.68 11.91", "H -5.24 -8.22 11.88", "H -6.08 -5.25 11.66", "H -4.42 -5.85 11.81"]}, "run_times": ["rev-vdW-DF2 relaxation of a molecule in VASP, with the learned potential PET-MAD-S choosing the steps, 2 runs (23 atoms): 776 to 960 s each on 32 vCPUs (AMD EPYC).", "single points of a molecule in VASP, in rev-vdW-DF2, optB88-vdW, BEEF-vdW (23 atoms): 309 s on 32 vCPUs (AMD EPYC).", "single points of a molecule in VASP, in r²SCAN+rVV10 (23 atoms): 320 s on 32 vCPUs (AMD EPYC).", "rev-vdW-DF2 relaxation of a molecule in VASP, with the learned potential PET-MAD-S choosing the steps (2 atoms): 160 s on 8 vCPUs (AMD EPYC).", "single points of a molecule in VASP, in rev-vdW-DF2, optB88-vdW, BEEF-vdW (2 atoms): 206 s on 8 vCPUs (AMD EPYC).", "single points of a molecule in VASP, in r²SCAN+rVV10 (2 atoms): 183 s on 8 vCPUs (AMD EPYC).", "search over packings with the learned potential PET-MAD-S and D3 (84 atoms): 452 s on 32 vCPUs (Intel Xeon).", "rev-vdW-DF2 relaxation in VASP, with the learned potential PET-MAD-S choosing the steps, 3 runs (84 atoms): 3,074 to 5,068 s each on 32 vCPUs (AMD EPYC, Intel Xeon).", "rev-vdW-DF2 relaxation in VASP, with the learned potential PET-MAD-S choosing the steps, 13 runs (24 to 50 atoms): 992 to 3,748 s each on 16 vCPUs (AMD EPYC, Intel Xeon).", "single points in VASP, in rev-vdW-DF2, optB88-vdW, BEEF-vdW, 2 runs (84 atoms): 8,420 to 9,016 s each on 32 vCPUs (AMD EPYC).", "single points in VASP, in rev-vdW-DF2, optB88-vdW, BEEF-vdW, 6 runs (24 to 50 atoms): 5,476 to 9,970 s each on 16 vCPUs (AMD EPYC).", "single points in VASP, in r²SCAN+rVV10, 6 runs (24 to 84 atoms): 2,883 to 10,150 s each on 32 vCPUs (AMD EPYC, Intel Xeon).", "single points in VASP, in rev-vdW-DF2, with spin (84 atoms): 2,090 s on 32 vCPUs (Intel Xeon).", "search over packings with the learned potential PET-MAD-S and D3, 2 runs (46 to 50 atoms): 291 to 311 s each on 16 vCPUs (Intel Xeon).", "single points in VASP, in rev-vdW-DF2, with spin, 2 runs (46 to 50 atoms): 1,307 to 2,421 s each on 16 vCPUs (AMD EPYC)."]}